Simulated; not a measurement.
{"series": "The size of Pd on a site of In in crystals with a gap, at the charge 0", "what_changes": "the host", "about": "These values are gathered from the members' own records, and the series may have further members that aren't given here. A pair of members is compared in the methods that have both. The methods disagree on it if two put it in opposite orders, each by more than any stated margin, and it's otherwise too close to tell if one is within that margin. Signs are counted likewise. A percentage is null where the mean size is within the margin. Agreement between methods doesn't show that they're right.", "quantities": [{"quantity": "the relaxation volume, in Å³", "methods_and_checks": ["Plane-wave PAW DFT, from supercells' stresses, with each method on its own lattice. Against measurements, and as a share of their mean size, HSE06 missed the volumes of 12 dopants in Si, Ge, GaAs and diamond by 20% on average, the pressure shifts of 16 levels in Si, Ge, GaAs and InP by 19%, and the traceless dipoles of 6 defects in Si and diamond by 26%, with every clear sign right. Most of those levels' shifts are largely the band's own. No other host was checked, and so no oxide or nitride."], "members": [{"member": "bixbyite In2O3", "HSE06": -3.7, "DD-r²SCAN": -3.5, "r²SCAN": -3.2}, {"member": "zinc-blende InP", "HSE06": -12.0, "DD-r²SCAN": -12.0, "r²SCAN": -12.5}], "agreement": {"margin": 0.7, "all methods": {"on_each_member's_sign": {"agree": 2, "disagree": 0}, "on_each_pair's_order": {"agree": 1, "disagree": 0}}, "DD-r²SCAN against HSE06": {"on_each_member's_sign": {"agree": 2, "disagree": 0}, "on_each_pair's_order": {"agree": 1, "disagree": 0}, "mean_difference": 0.1, "mean_absolute_difference_as_percent_of_the_mean_size": 1.3, "mean_absolute_difference_in_changes_between_members_as_percent_of_their_mean_size": 2.4}, "r²SCAN against HSE06": {"on_each_member's_sign": {"agree": 2, "disagree": 0}, "on_each_pair's_order": {"agree": 1, "disagree": 0}, "mean_difference": 0.0, "mean_absolute_difference_as_percent_of_the_mean_size": 6.4, "mean_absolute_difference_in_changes_between_members_as_percent_of_their_mean_size": 12.0}}}]}